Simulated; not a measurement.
{"series": "Paramagnetic pairs with Hf on a site of Al in θ-Al₂O₃, at the charge +1", "what_changes": "its partner (a small v is a vacancy)", "about": "These values are gathered from the members' own records, and the series may have further members that aren't given here. A pair of members is compared in the methods that have both. The methods disagree on it if two put it in opposite orders, each by more than any stated margin, and it's otherwise too close to tell if one is within that margin. Signs are counted likewise. A percentage is null where the mean size is within the margin. Agreement between methods doesn't show that they're right.", "quantities": [{"quantity": "the principal hyperfine coupling of ²⁷Al, for the shell and along the axis where it's largest in HSE06, in MHz", "methods_and_checks": ["These are calculated by DFT in VASP, in HSE06, a dielectric-dependent PBE0, r²SCAN and PBEsol, all at HSE06's static structure, with no spin–orbit coupling. Even in the hybrids, a small isotropic part can be off by tens of per cent or more for that reason, as each record's tests on radicals show. Each cell has one k-point. For the same spin density a coupling goes as 1/S. Against measured couplings, HSE06's median error in size was 7% for nuclei other than transition-metal guests' own, which passed our check, and 39% for those, which missed it: d³ and d⁵ ions were too small, and the d⁷ and d⁸ ions of Co, Ni and Cu too large."], "members": [{"member": "H_i, S = 1/2", "note": "on site 2 of Al's 2 kinds (6 O at a mean 1.93 Å in the crystal); never the lowest charge", "HSE06": 47.6, "DD-PBE0": 45.2, "r²SCAN": 49.0, "PBEsol": 57.9}, {"member": "Hf_Al, S = 1/2", "note": "on site 2 of Al's 2 kinds (6 O at a mean 1.93 Å in the crystal) and site 2 of Al's 2 kinds (6 O at a mean 1.93 Å in the crystal)", "HSE06": 13.8, "DD-PBE0": 13.1, "r²SCAN": 13.1, "PBEsol": 16.8}, {"member": "Mg_Al, S = 1/2", "note": "on site 2 of Al's 2 kinds (6 O at a mean 1.93 Å in the crystal) and site 2 of Al's 2 kinds (6 O at a mean 1.93 Å in the crystal)", "HSE06": -23.5, "DD-PBE0": -24.7, "r²SCAN": -19.6, "PBEsol": -14.4}, {"member": "Si_Al, S = 1/2", "note": "on site 1 of Al's 2 kinds (4 O at a mean 1.77 Å in the crystal) and site 2 of Al's 2 kinds (6 O at a mean 1.93 Å in the crystal); never the lowest charge", "HSE06": 67.9, "DD-PBE0": 63.6, "r²SCAN": 70.1, "PBEsol": 84.8}, {"member": "v_Al, S = 3/2", "note": "on site 1 of Al's 2 kinds (4 O at a mean 1.77 Å in the crystal) and site 1 of Al's 2 kinds (4 O at a mean 1.77 Å in the crystal); another state is close", "HSE06": -9.63, "DD-PBE0": -9.98, "r²SCAN": -9.56, "PBEsol": -8.36}], "agreement": {"margin": 1.0, "all methods": {"on_each_member's_sign": {"agree": 5, "disagree": 0}, "on_each_pair's_order": {"agree": 10, "disagree": 0}}, "DD-PBE0 against HSE06": {"on_each_member's_sign": {"agree": 5, "disagree": 0}, "on_each_pair's_order": {"agree": 10, "disagree": 0}, "mean_difference": -1.79, "mean_absolute_difference_as_percent_of_the_mean_size": 5.5, "mean_absolute_difference_in_changes_between_members_as_percent_of_their_mean_size": 4.0}, "r²SCAN against HSE06": {"on_each_member's_sign": {"agree": 5, "disagree": 0}, "on_each_pair's_order": {"agree": 10, "disagree": 0}, "mean_difference": 1.37, "mean_absolute_difference_as_percent_of_the_mean_size": 5.1, "mean_absolute_difference_in_changes_between_members_as_percent_of_their_mean_size": 4.7}, "PBEsol against HSE06": {"on_each_member's_sign": {"agree": 5, "disagree": 0}, "on_each_pair's_order": {"agree": 10, "disagree": 0}, "mean_difference": 8.11, "mean_absolute_difference_as_percent_of_the_mean_size": 25.0, "mean_absolute_difference_in_changes_between_members_as_percent_of_their_mean_size": 16.1}}}, {"quantity": "the principal hyperfine coupling of ¹⁷O, for the shell and along the axis where it's largest in HSE06, in MHz", "methods_and_checks": ["These are calculated by DFT in VASP, in HSE06, a dielectric-dependent PBE0, r²SCAN and PBEsol, all at HSE06's static structure, with no spin–orbit coupling. Even in the hybrids, a small isotropic part can be off by tens of per cent or more for that reason, as each record's tests on radicals show. Each cell has one k-point. For the same spin density a coupling goes as 1/S. Against measured couplings, HSE06's median error in size was 7% for nuclei other than transition-metal guests' own, which passed our check, and 39% for those, which missed it: d³ and d⁵ ions were too small, and the d⁷ and d⁸ ions of Co, Ni and Cu too large."], "members": [{"member": "H_i, S = 1/2", "note": "on site 2 of Al's 2 kinds (6 O at a mean 1.93 Å in the crystal); never the lowest charge", "HSE06": -207.0, "DD-PBE0": -211.0, "r²SCAN": -210.0, "PBEsol": -196.0}, {"member": "Hf_Al, S = 1/2", "note": "on site 2 of Al's 2 kinds (6 O at a mean 1.93 Å in the crystal) and site 2 of Al's 2 kinds (6 O at a mean 1.93 Å in the crystal)", "HSE06": -13.4, "DD-PBE0": -13.9, "r²SCAN": -20.8, "PBEsol": -11.5}, {"member": "Mg_Al, S = 1/2", "note": "on site 2 of Al's 2 kinds (6 O at a mean 1.93 Å in the crystal) and site 2 of Al's 2 kinds (6 O at a mean 1.93 Å in the crystal)", "HSE06": -288.0, "DD-PBE0": -315.0, "r²SCAN": -246.0, "PBEsol": -147.0}, {"member": "Si_Al, S = 1/2", "note": "on site 1 of Al's 2 kinds (4 O at a mean 1.77 Å in the crystal) and site 2 of Al's 2 kinds (6 O at a mean 1.93 Å in the crystal); never the lowest charge", "HSE06": -120.0, "DD-PBE0": -119.0, "r²SCAN": -127.0, "PBEsol": -124.0}, {"member": "v_Al, S = 3/2", "note": "on site 1 of Al's 2 kinds (4 O at a mean 1.77 Å in the crystal) and site 1 of Al's 2 kinds (4 O at a mean 1.77 Å in the crystal); another state is close", "HSE06": -102.0, "DD-PBE0": -107.0, "r²SCAN": -113.0, "PBEsol": -77.9}], "agreement": {"margin": 1.0, "all methods": {"on_each_member's_sign": {"agree": 5, "disagree": 0}, "on_each_pair's_order": {"agree": 9, "disagree": 1}}, "DD-PBE0 against HSE06": {"on_each_member's_sign": {"agree": 5, "disagree": 0}, "on_each_pair's_order": {"agree": 10, "disagree": 0}, "mean_difference": -7.1, "mean_absolute_difference_as_percent_of_the_mean_size": 5.1, "mean_absolute_difference_in_changes_between_members_as_percent_of_their_mean_size": 9.2}, "r²SCAN against HSE06": {"on_each_member's_sign": {"agree": 5, "disagree": 0}, "on_each_pair's_order": {"agree": 10, "disagree": 0}, "mean_difference": 2.72, "mean_absolute_difference_as_percent_of_the_mean_size": 9.6, "mean_absolute_difference_in_changes_between_members_as_percent_of_their_mean_size": 16.9}, "PBEsol against HSE06": {"on_each_member's_sign": {"agree": 5, "disagree": 0}, "on_each_pair's_order": {"agree": 9, "disagree": 1}, "mean_difference": 34.8, "mean_absolute_difference_as_percent_of_the_mean_size": 24.9, "mean_absolute_difference_in_changes_between_members_as_percent_of_their_mean_size": 47.7}}}]}